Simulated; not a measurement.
{"property": "local vibrational modes of a defect", "host": "Hf₀.₅Zr₀.₅O₂ in hafnia's polar orthorhombic form, with Hf and Zr in alternate (001) planes", "formula": "HfZrO4", "defect": "a vacancy of O paired with an interstitial H", "symbol": "v_O–H_i", "charge": "-2", "space_group_of_the_host": "Pc", "series": ["Local modes of an interstitial H paired with another defect, in Hf₀.₅Zr₀.₅O₂ in hafnia's polar orthorhombic form, with Hf and Zr in alternate (001) planes", "Local modes of v_O–H_i in Hf₀.₅Zr₀.₅O₂ in hafnia's polar orthorhombic form, with Hf and Zr in alternate (001) planes, by charge", "Local modes of v_O–H_i(-2) across hosts"], "method": "Every value is calculated by DFT, and not measured, in the plane-wave PAW program VASP 6.6.1, and is in the meta-GGA r²SCAN unless it's under another method's name. The cell has 96 sites, on the lattice of r²SCAN in our DFT code, with one mean-value k-point, a cutoff of 500 eV and the PAW files H_GW, Hf_sv_GW, O_GW_new and Zr_sv_GW. Its charge has a uniform background, and its forces no correction for that. Each run began with a rough one in PBEsol, from neutral atoms, whose mismatch in charge can set off a BRMIX warning there. The form and spin that it starts from were the lowest at this charge in HSE06, in a search of many sites, shapes and spins in our DFT code, on an earlier build, in which this charge is stable for some Fermi levels. That leaves out states whose carrier spreads into the host's bands. Such a search misses a lower form in about 4% of cases. r²SCAN relaxed that start, and moved the light atom (H#1) by ±0.02 Å along three axes. The other force constants began as the perfect supercell's in r²SCAN, with guessed springs for new bonds. Those that a local mode needs were then calculated, by further moves along it, until at least 95% of it lay along calculated moves. That analysis is by our own code. To compare methods, the screened hybrid HSE06 and the GGAs PBEsol and RPBE were each set to relax the defect in that cell, and to move it there along the highest of those modes, up to three (only the highest of a degenerate set), allowing for a small change in their shape. All keep that one lattice. Each method's own would change its values. There is no dispersion term, spin–orbit coupling, temperature or zero-point expansion of the lattice.", "lab_check": "For modes of H, r²SCAN passed a check against 43 measured lines, mostly stretches, in Si, Ge, III–V and II–VI compounds and oxides. Taking the anharmonic fundamental where one is given, it was 3.3% off on average and 12% at worst, and its changes between defects in one host were 15% off, with the right sign in all 61 that were over 3%. Ten of those stretches have only a harmonic value, which was 5% too high on average. With the same anharmonic shifts, HSE06 was about 4% off (mostly too high), PBEsol 6% (mostly too low) and RPBE 3%. Over both H and heavier atoms, 45 isotope shifts were 4.6% off. Most of the measured lines were read in abstracts, reviews and tables, and no mode in a gap of the host's bands was among them.", "known_error": "In 95 defects in oxides, nitrides and other crystals with wide gaps, a cell of about twice this size changed local modes by 0.5% on average and 2.6% at most, but for one that relaxed otherwise. A 2×2×2 k-mesh changed those of about 120 defects by 0.2% on average and 3% at most. Harder PAW files at 950 eV changed 115 defects' modes by 0.5% on average and 7% at most. Moving every atom changed three defects' by at most 0.2%. A mode near a band's edge can count as local in one cell and not in another, and one can be missed if it's weakly localised, above all in a gap, or if it lies mostly on a displaced neighbour. Under 1,000 cm⁻¹ HSE06's values, which come from its forces, are now and then rough. ", "definitions": "A local mode here lies outside the perfect crystal's phonon bands (over 1% above their top, or in a gap and 2.5% clear of them), and has at least 30% of its kinetic energy on the light atoms and their neighbours. The defect's other atoms may have modes of their own, which are given apart, and only where they were calculated and lie over 2% above the bands. The point group is that of the atoms within about 3 Å of the defect, to 0.05 Å. Modes that it makes degenerate are given as one, at their mean, since the cell's shape and its k-points can split them, and can lower the point group too. Wavenumbers are harmonic unless they're called anharmonic, and are for each element's commonest isotope. Whether a mode shows in infrared absorption or Raman scattering isn't calculated. A light atom's force constants and own wavenumbers are with every other atom held, along its three principal axes, and aren't lines of a spectrum. Its quartiles are those of the wavenumbers among which its kinetic energy along that axis is shared once all atoms move. Inside the host's bands these are rough, since they rest mostly on the perfect crystal's force constants, and are no sharp lines. A small v is a vacancy.", "structure_in_r²SCAN": {"shape": "One H lies between the sites, with 2 Zr at 1.99 to 2.10 Å and 1 Hf at 2.01 Å. A 3-fold site of O is empty, 0.43 Å from the H.", "point_group": "C1", "atoms_Å": {"H#1": "0.000 0.000 0.000", "Zr#2": "-0.837 1.310 1.248", "Hf#3": "-0.630 -1.160 -1.515", "Zr#4": "1.426 -0.940 1.230", "O#5": "1.120 -0.108 -2.177", "O#6": "0.586 -2.383 -0.172"}, "largest_force_left_eV/Å": 0.009}, "electrons_in_r²SCAN": {"net_spin_μB": 1, "moments_in_the_atoms'_spheres_μB": {"Zr#2": 0.26, "Zr#4": 0.21}, "least_gap_within_one_spin_at_the_k_point_eV": 1.01, "energies_of_other_net_spins_above_it_unrelaxed_eV": {"3 μB": 1.11}}, "top_of_the_host's_phonon_bands_in_r²SCAN": "784 cm⁻¹, from the force constants of a perfect cell of 144 sites. Those lack the long-range field of the longest longitudinal optical waves, which may lie higher, or in a gap. Without that field a gap among the optical bands can also close, and a mode in it then isn't listed.", "local_modes": [{"r²SCAN_wavenumber_cm⁻¹": 1586, "degeneracy": 1, "lies": "102% above the host's phonon bands", "shares_of_its_kinetic_energy": {"H#1": 0.99}, "moves_for_a_longest_of_1": {"H#1": "0.21 -0.70 -0.68"}, "changes_of_bonds_with_those_moves": {"H#1–Zr#2": 0.98, "H#1–Hf#3": -0.85, "H#1–O#5": -0.74, "H#1–O#6": -0.78}, "isotopes_in_r²SCAN": [{"change": "D in place of H at H#1", "wavenumber_cm⁻¹": 1126, "shift_cm⁻¹": -459.4, "ratio_of_H's_to_D's": 1.408}], "by_method_cm⁻¹": {"r²SCAN": 1586, "HSE06": 1573, "PBEsol": 1506, "RPBE": 1583}, "methods'_range_as_%_of_their_mean": 5.1}, {"r²SCAN_wavenumber_cm⁻¹": 1163, "degeneracy": 1, "lies": "48% above the host's phonon bands", "shares_of_its_kinetic_energy": {"H#1": 0.98}, "moves_for_a_longest_of_1": {"H#1": "-0.77 0.32 -0.56"}, "changes_of_bonds_with_those_moves": {"H#1–Zr#2": -0.18, "H#1–Hf#3": -0.48, "H#1–Zr#4": 0.99, "H#1–O#5": -0.13, "H#1–O#6": 0.46}, "isotopes_in_r²SCAN": [{"change": "D in place of H at H#1", "wavenumber_cm⁻¹": 831, "shift_cm⁻¹": -331.6, "ratio_of_H's_to_D's": 1.399}], "by_method_cm⁻¹": {"r²SCAN": 1163, "HSE06": 1168, "PBEsol": 1131, "RPBE": 1186}, "methods'_range_as_%_of_their_mean": 4.7}], "light_atoms_in_r²SCAN": [{"atom": "H#1", "neighbours_Å": {"Zr#2": 1.994, "Hf#3": 2.01, "Zr#4": 2.104, "O#5": 2.45, "O#6": 2.46}, "principal_axes": [{"axis": "-0.21 0.70 0.68", "force_constant_eV/Å²": 9.26, "own_wavenumber_cm⁻¹": 1580, "quartiles_cm⁻¹": [1590, 1590, 1590]}, {"axis": "-0.77 0.32 -0.56", "force_constant_eV/Å²": 4.95, "own_wavenumber_cm⁻¹": 1155, "quartiles_cm⁻¹": [1160, 1160, 1160]}, {"axis": "0.61 0.64 -0.47", "force_constant_eV/Å²": 2.1, "own_wavenumber_cm⁻¹": 752, "quartiles_cm⁻¹": [770, 780, 780]}], "harmonic_zero_point_energy_saved_by_D_meV": 63}], "bonds_by_method_Å": {"H#1–Zr#2": {"r²SCAN": 1.994, "HSE06": 1.993, "PBEsol": 2.009, "RPBE": 1.982}}, "host_crystal": {"primitive_cell_Å": ["0.0000 5.0511 0.0000", "-0.0077 0.0000 5.0781", "5.2654 0.0000 -0.0080"], "supercell_matrices": {"96 sites": [[0, 0, 2], [1, 2, 0], [-2, 0, 1]]}}, "run_times": ["r²SCAN relaxation, force constants and local modes, in VASP, in the small cell (96 atoms): 10,840 s on 16 vCPUs (AMD EPYC).", "HSE06 relaxation and displacements, in VASP, in the small cell (96 atoms): 13,902 s on 32 vCPUs (AMD EPYC).", "PBEsol relaxation and displacements, in VASP, in the small cell (96 atoms): 1,609 s on 16 vCPUs (AMD EPYC).", "RPBE relaxation and displacements, in VASP, in the small cell (96 atoms): 1,865 s on 16 vCPUs (AMD EPYC).", "r²SCAN single point at another spin, in VASP, in the small cell (96 atoms): 419 s on 16 vCPUs (AMD EPYC)."]}